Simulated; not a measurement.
{"material": "Fm-3m ThGe(100) on Pnnm In₄Te₃(010)", "family": "metals on semiconductors and insulators", "design": {"substrate": "In4Te3", "film": "ThGe", "fit": 1}, "method": "One abrupt interface between two stoichiometric slabs in vacuum, at 0 K, with the film strained to the substrate. Indices are on the axes of each space group's standard setting. Each crystal was relaxed beforehand in r²SCAN+rVV10 in VASP. The learned potential PET-MAD ranked its faces and endings, and with D3 chose the arrangement, and but for magnetic metals and some other magnets set the film's thinning and inner displacements and each slab's far face, which DFT holds as they are. r²SCAN+rVV10 in our DFT code (PAW, 480 eV, dipole correction) relaxed up to 6 Å on each side of the interface, and the same atoms of each slab alone, for up to three pairs of endings. The values are those of the pair with the highest work of separation less the cost of its two cuts, which is the potential's less what the bare slabs gain in DFT. Band edges are those of the unstrained bulk crystals in HSE06, plus any spin–orbit shift from r²SCAN in VASP, lined up by the atoms' potentials in each slab's middle, and followed to the interface along any field there.", "check_against_measurements": {"summary": "The barriers were compared with published measurements on 249 pairs, whatever face was measured and with a pair's two barriers related by its measured gap, and were 0.45 eV off for electrons and 0.53 for holes (root mean square), with the largest misses on wide gaps. Their differences between two substrates under one metal beat predicting none, though for electrons only narrowly without the gaps of over 5 eV, but those between two metals on one substrate didn't: they were 0.44 eV off against 0.38, though 70% of those measured at 0.2 eV or more had the right sign. The works were compared with those of 62 pairs, mostly from liquid drops on ceramics or glass and then raised by 28% (the median by which the solid metals' calculated surface energies exceed their liquids' measured surface tensions), and were 0.76 J/m² too high on average, most of all on nitrides, SiC and diamond, and their differences were worse than predicting none (1.04 against 0.54 J/m²). The dipole is unchecked. Where two metals' barriers were calculated to differ by 0.65 eV or more, the measured difference was typically a third of that, so a ranking of metals is the calculation's, and may not hold in real contacts. The 25 electron barriers that were calculated at 0.6 eV or less, with 1.5 eV or more for holes, were 0.5 eV too low on average. About a fifth of the library was added after this comparison: most of its magnets, ordered alloys and semimetals, every crystal of over 24 atoms, and those with Pr, Nd or a noble gas. Eleven electron barriers with those metals, seven of them Cr's, were then 0.77 eV off, or 0.43 without Cr on BN, which was 2.2 eV too low. Three more were stopped unfinished.", "properties": {"electron barrier": {"bar": "missed, with an error in a change of substrate of 0.63 eV, against a bar of 0.40 and 1.31 for predicting no change", "least_change_taken_as_resolved": "0.65 eV"}, "hole barrier": {"bar": "missed, with an error in a change of substrate of 0.80 eV, against a bar of 0.40 and 1.71 for predicting no change", "least_change_taken_as_resolved": "0.8 eV"}}, "failed": {"a barrier's change between two metals on one substrate": "an error of 0.44 eV, against a bar of 0.40 and 0.38 for predicting no change", "work of separation": "an error in a change of 1.04 J/m², against a bar of 0.45 and 0.54 for predicting no change"}}, "known_limit": "Against measurements of liquid metals on crystals with a gap, this method's works of separation did worse than predicting no change. They are those of ideal, clean faces, and can be many times the measured ones, above all on diamond, SiC and nitrides.", "warnings": ["Only those faces of In₄Te₃ that have small cells were tried, so it may have one of lower energy.", "Nothing tests how far the two crystals would react in time, or whether this interface could be grown. Other faces, endings or oxygen contents can give very different values."], "caution": "Some of these results are doubtful; see the notes after them.", "substrate": {"formula": "In4Te3", "space_group": "Pnnm", "lattice_lengths_A": [12.834, 15.778, 4.45], "face": "(010)", "cells_in_the_ending": 1, "outer_planes_before_relaxing": "InTe, In at 1.8 Å, Te at 2.7 Å", "on_the_relaxed_bare_face": "each element's outermost atom lies at a depth of 0.0 Å for Te and 0.4 Å for In", "hse06_gap_eV": 0.47, "r2scan_rvv10_gap_without_spin_orbit_coupling_eV": 0.36, "spin_orbit_coupling_included": true, "bare_ionisation_energy_eV": 4.57, "bare_electron_affinity_eV": 4.1}, "film": {"formula": "ThGe", "space_group": "Fm-3m", "lattice_lengths_A": [6.074, 6.074, 6.074], "face": "(100)", "cells_in_the_ending": 1, "outer_planes_before_relaxing": "ThGe, ThGe at 3.0 Å", "on_the_relaxed_bare_face": "each element's outermost atom lies at a depth of 0.0 Å for Ge and 0.1 Å for Th", "note": "The lattice lengths are the unstrained crystal's, and the bare levels the strained film's.", "bare_work_function_eV": 3.93}, "fit": "3 cells of ThGe(100) on 1 of In₄Te₃(010), with [011] along [001], in 57.1 Å² and 66 atoms; the film is strained by +3.6% and −0.4% in the plane and −0.1% along its normal", "values": {"electron_barrier_eV": 0.28, "hole_barrier_eV": 0.19, "work_of_separation_J_per_m2": 0.58, "shortest_distance_across_A": 2.83, "interface_dipole_eV": -0.45}, "standard_errors": {}, "definitions": {"electron_barrier_eV": "The substrate's conduction edge less the Fermi level.", "hole_barrier_eV": "The Fermi level less the substrate's valence edge.", "work_of_separation_J_per_m2": "The energy to part the interface into two relaxed slabs, with the film still strained.", "shortest_distance_across_A": "The shortest distance between an atom of the substrate and one of the film.", "interface_dipole_eV": "How far joining raises the film's levels against the substrate's, from where a common vacuum level puts them."}, "search": ["the learned potential PET-MAD, with D3's dispersion, relaxed 32 placings, and has a work of separation of 0.64 J/m² for this one", "In₄Te₃ ends, before relaxing and in one cell of its face, in InTe, In at 1.8 Å, Te at 2.7 Å", "ThGe ends, before relaxing and in one cell of its face, in ThGe, ThGe at 3.0 Å"], "other_endings": [], "bonding": "shortest distance across 2.83 Å (Ge–In, the film's atom first); contacts within 1.17 times their covalent radii and 0.7 Å of both atoms' shortest: Ge–In 1.8 per nm² at 2.83 Å, Th–Te 3.5 per nm² at 3.24–3.28 Å, Th–In 1.8 per nm² at 3.51 Å", "structure": {"cell_A": [[4.45, 0.0, 0.0], [0.0, 12.834, 0.0], [0.0, 0.0, 50.4]], "symbols": "Te In In Te In In Te Te In In Te Te In In In In Te Te In In Te Te In In Te Te In In In In Te Te In In Te Te In In Te In In Te Th Ge Th Ge Th Ge Th Ge Th Ge Th Ge Th Ge Th Ge Th Ge Th Ge Th Ge Th Ge", "substrate_atoms": 42, "positions_from_the_learned_potential_A": [[4.45, 8.24, 6.55], [4.45, 11.35, 6.97], [2.22, 8.19, 8.31], [2.22, 10.95, 9.33], [2.23, 6.76, 10.7], [4.45, 10.9, 11.3], [2.23, 1.77, 11.1], [0.01, 8.15, 12.07], [2.22, 4.37, 12.22], [0.01, 0.58, 12.57], [0.0, 4.62, 14.09], [2.22, 10.92, 14.41], [2.22, 7.76, 14.48], [0.0, 1.87, 15.03], [0.0, 10.96, 16.19], [2.22, 5.08, 16.75], [2.22, 1.91, 16.82], [0.0, 8.21, 17.13], [0.0, 12.51, 18.51], [2.22, 8.41, 19.0], [0.0, 4.66, 19.17], [2.22, 11.08, 19.95], [0.0, 1.99, 20.11], [2.22, 6.1, 20.6], [2.22, 1.8, 21.98], [0.0, 8.33, 22.29], [0.0, 11.5, 22.37], [2.22, 4.54, 22.92], [2.22, 8.29, 24.08], [0.0, 1.34, 24.64], [0.0, 4.51, 24.71], [2.22, 11.04, 25.02], [2.23, 6.99, 26.57], [4.45, 10.78, 26.86], [2.23, 1.91, 27.01], [0.0, 8.23, 28.05], [2.21, 4.61, 28.08], [0.01, 0.41, 28.2], [4.44, 4.57, 30.01], [4.43, 1.76, 30.6], [4.44, 7.02, 32.16], [2.21, 1.28, 32.29], [4.44, 9.77, 43.69], [2.22, 11.91, 43.85], [2.22, 11.91, 40.76], [4.44, 9.77, 40.77], [4.44, 9.76, 37.74], [2.22, 11.9, 37.73], [2.22, 11.9, 34.75], [4.44, 9.79, 34.64], [4.44, 5.49, 43.69], [2.22, 7.63, 43.85], [2.22, 7.63, 40.76], [4.44, 5.49, 40.77], [4.44, 5.5, 37.77], [2.22, 7.63, 37.72], [2.21, 7.65, 34.73], [4.44, 5.47, 34.68], [4.44, 1.21, 43.69], [2.22, 3.35, 43.85], [2.22, 3.35, 40.76], [4.44, 1.22, 40.77], [4.44, 1.22, 37.82], [2.22, 3.37, 37.75], [2.21, 3.37, 34.78], [4.44, 1.21, 34.86]], "relaxed_positions_A": [[4.45, 8.24, 6.55], [4.45, 11.35, 6.97], [2.22, 8.19, 8.31], [2.22, 10.95, 9.33], [2.23, 6.76, 10.7], [4.45, 10.9, 11.3], [2.23, 1.77, 11.1], [0.01, 8.15, 12.07], [2.22, 4.37, 12.22], [0.01, 0.58, 12.57], [0.0, 4.62, 14.09], [2.22, 10.92, 14.41], [2.22, 7.76, 14.48], [0.0, 1.87, 15.03], [0.0, 10.96, 16.19], [2.22, 5.08, 16.75], [2.22, 1.91, 16.82], [0.0, 8.21, 17.13], [0.0, 12.51, 18.51], [2.22, 8.41, 19.0], [0.0, 4.66, 19.17], [2.22, 11.08, 19.95], [0.0, 1.99, 20.11], [2.22, 6.1, 20.6], [2.22, 1.8, 21.98], [0.0, 8.33, 22.29], [0.0, 11.5, 22.37], [2.22, 4.54, 22.92], [2.22, 8.29, 24.08], [0.0, 1.34, 24.64], [0.0, 4.51, 24.71], [2.22, 11.04, 25.02], [2.22, 7.02, 26.6], [4.45, 10.78, 26.85], [2.22, 1.95, 27.01], [-0.0, 8.27, 28.07], [2.22, 4.63, 28.11], [-0.0, 0.41, 28.19], [4.45, 4.53, 30.04], [4.44, 1.72, 30.61], [4.42, 6.8, 32.18], [2.22, 1.31, 32.32], [4.44, 9.82, 43.7], [2.22, 11.96, 43.86], [2.22, 11.96, 40.77], [4.44, 9.82, 40.78], [4.44, 9.82, 37.75], [2.22, 11.95, 37.76], [2.22, 11.97, 34.78], [4.44, 9.84, 34.69], [4.44, 5.54, 43.7], [2.22, 7.68, 43.86], [2.22, 7.68, 40.77], [4.44, 5.54, 40.78], [4.44, 5.55, 37.75], [2.22, 7.67, 37.74], [2.22, 7.72, 34.76], [4.44, 5.51, 34.7], [4.44, 1.26, 43.7], [2.22, 3.4, 43.86], [2.22, 3.4, 40.77], [4.44, 1.27, 40.78], [4.44, 1.26, 37.8], [2.22, 3.4, 37.76], [2.22, 3.41, 34.8], [4.44, 1.25, 34.87]], "largest_force_eV_per_A": 0.064}, "notes_on_the_results": {"warnings": ["The joined cell has rearranged, moving an atom of In in In₄Te₃ by 2.8 Å, and another search could end elsewhere.", "The crystals have begun to react or mix, and the values include that. These atoms have lost at least half of their shortest bonds to their own crystal, and are bonded to the other: 1 In of In₄Te₃ (from Te to Ge)."]}, "run_times": ["structure search with the learned potential PET-MAD and D3 (66 atoms): 139 s on 16 vCPUs (AMD EPYC).", "r²SCAN+rVV10 potentials and edges of a bulk crystal in our DFT code (28 atoms): 22 s on 16 vCPUs (Intel Xeon).", "HSE06 band edges of a bulk crystal in our DFT code (28 atoms): 15 s on 60 vCPUs (AMD EPYC).", "r²SCAN+rVV10 relaxation of a slab in our DFT code, 3 runs (24 to 66 atoms): 29 to 215 s each on 16 vCPUs (AMD EPYC).", "r²SCAN+rVV10 single point of a slab in our DFT code, 3 runs (24 to 66 atoms): 51 to 225 s each on 16 vCPUs (AMD EPYC, Intel Xeon)."]}